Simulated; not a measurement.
{"formula": "ScNi5Sb", "space_group": "P4/mmm", "property": "Bader charges", "method": {"name": "r²SCAN, with Bader's analysis of the density", "program": "our DFT code", "known_error": "In our tests on over 100 crystals, our DFT code's and VASP's mean charges of an element differed by 0.01 e in the median, and by about 0.3 e at most, in perchlorates, where our DFT code's match a calculation with all the electrons."}, "notes": ["Sites are numbered by element in the order of the structure's list, and are given only where an element's atoms differ by 0.05 e or more.", "A Bader charge is not an oxidation state: in a salt it's usually smaller, and in an alloy it also counts how the atoms share the space.", "Our own script averages the atoms' charges, and gives any maximum of the density on a bond between two like atoms of a non-metal or metalloid to those atoms.", "Electrons between the atoms, as in an electride, count as an atom's unless the density has a maximum there.", "The values leave out spin–orbit coupling."], "structure": {"cell": {"a": 3.694, "c": 7.072}, "sites": [["Sc", "1a", 0, 0, 0], ["Ni", "1c", 0.5, 0.5, 0], ["Ni", "4i", 0, 0.5, 0.2571], ["Sb", "1d", 0.5, 0.5, 0.5]], "relaxed_in": "r²SCAN", "starting_structure": "a guess, made by putting other elements into a known structure and scaling its cell"}, "values": {"mean_charges_e": {"Sc": 1.51, "Ni": -0.34, "Sb": 0.19}, "charges_of_unlike_sites_e": {"Ni1": -0.46, "Ni2": -0.31}, "mean_basin_volumes_Å3": {"Sc": 9.3, "Ni": 13.5, "Sb": 19.9}}, "ground_state": {"method": "r²SCAN", "program": "our DFT code", "energy_above_hull_meV_per_atom": 209, "magnetic_order": "none"}, "run_times": {"this_property": ["Our DFT code, r²SCAN single point with Bader charges (7 atoms, 968 k-points): 24 s on 4 vCPUs (Intel Xeon)."]}}